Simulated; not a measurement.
{"material": "Pm-3m CoGa(111) on R-3m RbHoO₂(0001)", "family": "metals on semiconductors and insulators", "design": {"substrate": "RbHoO2", "film": "CoGa", "fit": 1}, "method": "One abrupt interface between two stoichiometric slabs in vacuum, at 0 K, with the film strained to the substrate. Indices are on the axes of each space group's standard setting. Each crystal was relaxed beforehand in r²SCAN+rVV10 in VASP. The learned potential PET-MAD ranked its faces and endings, and with D3 chose the arrangement, and but for magnetic metals and some other magnets set the film's thinning and inner displacements and each slab's far face, which DFT holds as they are. r²SCAN+rVV10 in our DFT code (PAW, 480 eV, dipole correction) relaxed up to 6 Å on each side of the interface, and the same atoms of each slab alone, for up to three pairs of endings. The values are those of the pair with the highest work of separation less the cost of its two cuts, which is the potential's less what the bare slabs gain in DFT. Band edges are those of the unstrained bulk crystals in HSE06, plus any spin–orbit shift from r²SCAN in VASP, lined up by the atoms' potentials in each slab's middle, and followed to the interface along any field there.", "check_against_measurements": {"summary": "The barriers were compared with published measurements on 249 pairs, whatever face was measured and with a pair's two barriers related by its measured gap, and were 0.45 eV off for electrons and 0.53 for holes (root mean square), with the largest misses on wide gaps. Their differences between two substrates under one metal beat predicting none, though for electrons only narrowly without the gaps of over 5 eV, but those between two metals on one substrate didn't: they were 0.44 eV off against 0.38, though 70% of those measured at 0.2 eV or more had the right sign. The works were compared with those of 62 pairs, mostly from liquid drops on ceramics or glass and then raised by 28% (the median by which the solid metals' calculated surface energies exceed their liquids' measured surface tensions), and were 0.76 J/m² too high on average, most of all on nitrides, SiC and diamond, and their differences were worse than predicting none (1.04 against 0.54 J/m²). The dipole is unchecked. Where two metals' barriers were calculated to differ by 0.65 eV or more, the measured difference was typically a third of that, so a ranking of metals is the calculation's, and may not hold in real contacts. The 25 electron barriers that were calculated at 0.6 eV or less, with 1.5 eV or more for holes, were 0.5 eV too low on average. About a fifth of the library was added after this comparison: most of its magnets, ordered alloys and semimetals, every crystal of over 24 atoms, and those with Pr, Nd or a noble gas. Eleven electron barriers with those metals, seven of them Cr's, were then 0.77 eV off, or 0.43 without Cr on BN, which was 2.2 eV too low. Three more were stopped unfinished.", "properties": {"electron barrier": {"bar": "missed, with an error in a change of substrate of 0.63 eV, against a bar of 0.40 and 1.31 for predicting no change", "least_change_taken_as_resolved": "0.65 eV"}, "hole barrier": {"bar": "missed, with an error in a change of substrate of 0.80 eV, against a bar of 0.40 and 1.71 for predicting no change", "least_change_taken_as_resolved": "0.8 eV"}}, "failed": {"a barrier's change between two metals on one substrate": "an error of 0.44 eV, against a bar of 0.40 and 0.38 for predicting no change", "work of separation": "an error in a change of 1.04 J/m², against a bar of 0.45 and 0.54 for predicting no change"}}, "known_limit": "Against measurements of liquid metals on crystals with a gap, this method's works of separation did worse than predicting no change. They are those of ideal, clean faces, and can be many times the measured ones, above all on diamond, SiC and nitrides. Where our DFT code holds a lanthanide's 4f shell in the core, it uses pslibrary's PAW files with an added f projector. That projector was set by agreement with VASP, so a repeat in VASP isn't wholly independent.", "warnings": ["CoGa is taken to have no magnetic order, and so has no spin here, whether or not r²SCAN would give it a moment.", "The 4f electrons of Ho are held in the core, as for a trivalent atom, by pslibrary's PAW files with an added f projector that was set by agreement with VASP.", "Nothing tests how far the two crystals would react in time, or whether this interface could be grown. Other faces, endings or oxygen contents can give very different values."], "caution": "Some of these results are doubtful; see the notes after them.", "substrate": {"formula": "RbHoO2", "space_group": "R-3m", "lattice_lengths_A": [3.446, 3.446, 19.424], "face": "(0001)", "cells_in_the_ending": 2, "outer_planes_before_relaxing": "Rb, O₂ at 2.1 Å", "on_the_relaxed_bare_face": "each element's outermost atom lies at a depth of 0.0 Å for Rb, 1.8 Å for O and 2.9 Å for Ho", "hse06_gap_eV": 5.06, "r2scan_rvv10_gap_without_spin_orbit_coupling_eV": 4.07, "spin_orbit_coupling_included": true, "bare_ionisation_energy_eV": 2.21, "bare_electron_affinity_eV": -2.85}, "film": {"formula": "CoGa", "space_group": "Pm-3m", "lattice_lengths_A": [2.836, 2.836, 2.836], "face": "(111)", "cells_in_the_ending": 1, "outer_planes_before_relaxing": "Ga, Co at 0.8 Å, Ga at 1.6 Å, Co at 2.5 Å", "on_the_relaxed_bare_face": "each element's outermost atom lies at a depth of 0.0 Å for Ga and 0.9 Å for Co", "note": "The lattice lengths are the unstrained crystal's, and the bare levels the strained film's.", "bare_work_function_eV": 4.95}, "fit": "3 cells of CoGa(111) on 4 of RbHoO₂(0001), with [11-2] along [1-210], in 41.1 Å² and 96 atoms; the film is strained by −0.8% and −0.8% in the plane and +0.8% along its normal", "values": {"electron_barrier_eV": 4.34, "hole_barrier_eV": 0.72, "work_of_separation_J_per_m2": 0.47, "shortest_distance_across_A": 3.55, "interface_dipole_eV": 3.46}, "standard_errors": {}, "definitions": {"electron_barrier_eV": "The substrate's conduction edge less the Fermi level.", "hole_barrier_eV": "The Fermi level less the substrate's valence edge.", "work_of_separation_J_per_m2": "The energy to part the interface into two relaxed slabs, with the film still strained.", "shortest_distance_across_A": "The shortest distance between an atom of the substrate and one of the film.", "interface_dipole_eV": "How far joining raises the film's levels against the substrate's, from where a common vacuum level puts them."}, "search": ["the learned potential PET-MAD, with D3's dispersion, relaxed 32 placings of 2 pairs of endings, and has a work of separation of 0.63 J/m² for this one", "RbHoO₂(0001) is made neutral by a partly filled outer plane, and ends, before relaxing and in 2 cells of its face, in Rb, O₂ at 2.1 Å", "CoGa ends, before relaxing and in one cell of its face, in Ga, Co at 0.8 Å, Ga at 1.6 Å, Co at 2.5 Å", "the potential has no spin, and was given Y in place of Ho"], "other_endings": ["in the same DFT with CoGa ending in Co, Ga at 0.8 Å, Co at 1.6 Å, Ga at 2.5 Å, which ranks 0.05 J/m² behind: electron barrier 4.34 eV, hole barrier 0.73 eV, dipole +3.04 eV and work of separation 0.44 J/m², with a bare work function of 4.52 eV for CoGa and Co–Rb nearest across (its joined cell's furthest atom, of Rb, moved 0.30 Å; less sure, for states deep in a bare slab's gap)"], "bonding": "shortest distance across 3.55 Å (Ga–Rb, the film's atom first); contacts within 1.17 times their covalent radii and 0.7 Å of both atoms' shortest: Ga–Rb 9.7 per nm² at 3.55–3.92 Å", "structure": {"cell_A": [[-6.891, 0.0, 0.0], [3.446, -5.968, 0.0], [0.0, 0.0, 48.0]], "symbols": "Rb O O Ho Ho O O Rb Rb O O Ho Ho O O Rb Rb O O Ho Ho O O Rb Rb O O Ho Ho O O Rb Rb O O Ho Ho O O Rb Rb O O Ho Ho O O Rb Co Ga Co Ga Co Ga Co Ga Co Ga Co Ga Co Ga Co Ga Co Ga Co Ga Co Ga Co Ga Co Ga Co Ga Co Ga Co Ga Co Ga Co Ga Co Ga Co Ga Co Ga Co Ga Co Ga Co Ga", "substrate_atoms": 48, "positions_from_the_learned_potential_A": [[-1.85, -3.06, 6.88], [-3.41, -3.95, 8.83], [-0.07, -4.01, 8.72], [0.0, -1.98, 9.82], [-1.74, -4.98, 9.97], [-1.7, -2.97, 11.1], [-0.04, -0.02, 11.04], [-0.0, -3.98, 13.15], [-3.45, -3.98, 13.15], [-1.72, -4.97, 15.25], [-0.0, -1.99, 15.25], [-3.45, -5.97, 16.38], [-1.72, -2.98, 16.38], [-0.0, -3.98, 17.52], [-3.45, -3.98, 17.52], [-0.0, -1.99, 19.62], [-1.72, -4.97, 19.62], [-1.74, -2.99, 21.59], [-3.41, -5.95, 21.64], [-3.46, -3.98, 22.89], [0.01, -3.97, 22.78], [-0.05, -2.02, 23.89], [-1.67, -4.94, 23.97], [-1.73, -2.99, 25.94], [-3.57, -0.08, 6.88], [-5.13, -0.97, 8.83], [-1.79, -1.03, 8.72], [1.73, -4.97, 9.82], [-3.46, -2.0, 9.97], [0.02, -5.95, 11.1], [1.68, -3.0, 11.04], [-1.72, -0.99, 13.15], [-5.17, -0.99, 13.15], [-3.45, -1.99, 15.25], [1.72, -4.97, 15.25], [-5.17, -2.98, 16.38], [-0.0, -5.97, 16.38], [-1.72, -0.99, 17.52], [-5.17, -0.99, 17.52], [1.72, -4.97, 19.62], [-3.45, -1.99, 19.62], [-3.47, -0.01, 21.6], [-5.14, -2.96, 21.65], [-5.18, -1.0, 22.93], [-1.71, -0.99, 22.78], [1.69, -4.98, 23.86], [-3.39, -1.95, 23.97], [0.21, -5.79, 25.92], [-3.04, -1.48, 41.12], [-1.89, -3.47, 40.64], [-0.74, -5.46, 39.68], [-3.04, -1.48, 38.84], [-1.89, -3.47, 38.02], [-0.74, -5.46, 37.25], [-3.04, -1.48, 36.39], [-1.89, -3.47, 35.6], [-0.74, -5.46, 34.77], [-3.04, -1.48, 33.96], [-1.89, -3.47, 33.15], [-0.75, -5.46, 32.3], [-3.04, -1.48, 31.55], [-1.89, -3.47, 30.6], [-0.75, -5.45, 29.89], [-3.04, -1.49, 29.08], [0.4, -3.47, 41.12], [1.55, -5.46, 40.64], [-0.74, -1.48, 39.68], [0.4, -3.47, 38.84], [1.55, -5.46, 38.02], [-0.74, -1.48, 37.25], [0.4, -3.47, 36.39], [1.55, -5.46, 35.6], [-0.74, -1.48, 34.77], [0.4, -3.47, 33.96], [1.55, -5.46, 33.15], [-0.74, -1.48, 32.31], [0.41, -3.47, 31.54], [1.55, -5.46, 30.58], [-0.74, -1.48, 29.9], [0.41, -3.46, 29.05], [-3.04, -5.46, 41.12], [-5.34, -1.48, 40.64], [-4.19, -3.47, 39.68], [-3.04, -5.46, 38.84], [-5.34, -1.48, 38.02], [-4.19, -3.47, 37.25], [-3.04, -5.46, 36.39], [-5.34, -1.48, 35.6], [-4.19, -3.47, 34.77], [-3.04, -5.46, 33.95], [-5.34, -1.48, 33.15], [-4.19, -3.47, 32.3], [-3.04, -5.46, 31.53], [-5.34, -1.48, 30.58], [-4.19, -3.48, 29.9], [-3.04, -5.46, 29.02]], "relaxed_positions_A": [[-1.85, -3.06, 6.88], [-3.41, -3.95, 8.83], [-0.07, -4.01, 8.72], [0.0, -1.98, 9.82], [-1.74, -4.98, 9.97], [-1.7, -2.97, 11.1], [-0.04, -0.02, 11.04], [0.0, -3.98, 13.15], [-3.45, -3.98, 13.15], [-1.72, -4.97, 15.25], [0.0, -1.99, 15.25], [-3.45, -5.97, 16.38], [-1.72, -2.98, 16.38], [0.0, -3.98, 17.52], [-3.45, -3.98, 17.52], [0.0, -1.99, 19.62], [-1.72, -4.97, 19.62], [-1.75, -2.99, 21.66], [-3.41, -5.95, 21.72], [-3.46, -3.98, 22.92], [0.0, -3.97, 22.79], [-0.06, -2.02, 23.89], [-1.66, -4.93, 23.98], [-1.7, -2.96, 25.92], [-3.57, -0.08, 6.88], [-5.13, -0.97, 8.83], [-1.79, -1.03, 8.72], [1.73, -4.97, 9.82], [-3.46, -2.0, 9.97], [0.02, -5.95, 11.1], [1.68, -3.0, 11.04], [-1.72, -0.99, 13.15], [-5.17, -0.99, 13.15], [-3.45, -1.99, 15.25], [1.72, -4.97, 15.25], [-5.17, -2.98, 16.38], [0.0, -5.97, 16.38], [-1.72, -0.99, 17.52], [-5.17, -0.99, 17.52], [1.72, -4.97, 19.62], [-3.45, -1.99, 19.62], [-3.47, -0.01, 21.67], [-5.14, -2.96, 21.72], [-5.18, -1.0, 22.94], [-1.72, -0.99, 22.79], [1.68, -4.99, 23.87], [-3.39, -1.95, 23.98], [0.18, -5.84, 25.9], [-3.05, -1.49, 41.13], [-1.9, -3.48, 40.65], [-0.75, -5.47, 39.69], [-3.05, -1.49, 38.85], [-1.9, -3.48, 38.03], [-0.75, -5.47, 37.26], [-3.04, -1.49, 36.4], [-1.9, -3.48, 35.61], [-0.75, -5.46, 34.78], [-3.04, -1.48, 33.95], [-1.89, -3.47, 33.15], [-0.75, -5.46, 32.3], [-3.04, -1.48, 31.54], [-1.89, -3.48, 30.54], [-0.75, -5.46, 29.91], [-3.05, -1.49, 29.04], [0.4, -3.48, 41.13], [1.55, -5.47, 40.65], [-0.75, -1.49, 39.69], [0.4, -3.48, 38.85], [1.55, -5.47, 38.03], [-0.75, -1.49, 37.26], [0.4, -3.48, 36.4], [1.55, -5.46, 35.61], [-0.75, -1.49, 34.78], [0.4, -3.47, 33.95], [1.55, -5.46, 33.15], [-0.75, -1.48, 32.3], [0.4, -3.47, 31.53], [1.55, -5.46, 30.53], [-0.75, -1.48, 29.92], [0.42, -3.46, 29.01], [-3.05, -5.46, 41.13], [-5.34, -1.49, 40.65], [-4.19, -3.48, 39.69], [-3.05, -5.47, 38.85], [-5.34, -1.49, 38.03], [-4.19, -3.48, 37.26], [-3.04, -5.47, 36.4], [-5.34, -1.49, 35.61], [-4.19, -3.48, 34.78], [-3.04, -5.46, 33.95], [-5.34, -1.48, 33.15], [-4.19, -3.48, 32.3], [-3.04, -5.46, 31.53], [-5.34, -1.48, 30.53], [-4.19, -3.48, 29.93], [-3.04, -5.47, 28.98]], "largest_force_eV_per_A": 0.019}, "notes_on_the_results": {"warnings": ["Alone, the slab of RbHoO₂ has states deep in its gap, as a face that isn't fully reconstructed does. Its bare levels, the dipole and the work may therefore be far from a real surface's, and so may the line-up where the crystals hardly bond."]}, "run_times": ["structure search with the learned potential PET-MAD and D3 (96 atoms): 126 s on 16 vCPUs (Intel Xeon).", "r²SCAN+rVV10 potentials and edges of a bulk crystal in our DFT code (4 atoms): 5 s on 16 vCPUs (AMD EPYC).", "HSE06 band edges of a bulk crystal in our DFT code (4 atoms): 18 s on 16 vCPUs (AMD EPYC).", "r²SCAN+rVV10 relaxation of a slab in our DFT code, 4 runs (48 to 96 atoms): 85 to 941 s each on 16 vCPUs (Intel Xeon).", "r²SCAN+rVV10 single point of a slab in our DFT code, 5 runs (48 to 96 atoms): 47 to 402 s each on 16 vCPUs (AMD EPYC, Intel Xeon).", "r²SCAN+rVV10 relaxation of a slab in our DFT code (48 atoms): 210 s on 16 vCPUs (Intel Xeon)."]}